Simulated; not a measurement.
{"material": "Cmcm TaB(010) on C2/m As₂Te₃(100)", "family": "metals on semiconductors and insulators", "design": {"substrate": "As2Te3", "film": "TaB", "fit": 1}, "method": "One abrupt interface between two stoichiometric slabs in vacuum, at 0 K, with the film strained to the substrate. Indices are on the axes of each space group's standard setting. Each crystal was relaxed beforehand in r²SCAN+rVV10 in VASP. The learned potential PET-MAD ranked its faces and endings, and with D3 chose the arrangement, and but for magnetic metals and some other magnets set the film's thinning and inner displacements and each slab's far face, which DFT holds as they are. r²SCAN+rVV10 in our DFT code (PAW, 480 eV, dipole correction) relaxed up to 6 Å on each side of the interface, and the same atoms of each slab alone, for up to three pairs of endings. The values are those of the pair with the highest work of separation less the cost of its two cuts, which is the potential's less what the bare slabs gain in DFT. Band edges are those of the unstrained bulk crystals in HSE06, plus any spin–orbit shift from r²SCAN in VASP, lined up by the atoms' potentials in each slab's middle, and followed to the interface along any field there.", "check_against_measurements": {"summary": "The barriers were compared with published measurements on 249 pairs, whatever face was measured and with a pair's two barriers related by its measured gap, and were 0.45 eV off for electrons and 0.53 for holes (root mean square), with the largest misses on wide gaps. Their differences between two substrates under one metal beat predicting none, though for electrons only narrowly without the gaps of over 5 eV, but those between two metals on one substrate didn't: they were 0.44 eV off against 0.38, though 70% of those measured at 0.2 eV or more had the right sign. The works were compared with those of 62 pairs, mostly from liquid drops on ceramics or glass and then raised by 28% (the median by which the solid metals' calculated surface energies exceed their liquids' measured surface tensions), and were 0.76 J/m² too high on average, most of all on nitrides, SiC and diamond, and their differences were worse than predicting none (1.04 against 0.54 J/m²). The dipole is unchecked. Where two metals' barriers were calculated to differ by 0.65 eV or more, the measured difference was typically a third of that, so a ranking of metals is the calculation's, and may not hold in real contacts. The 25 electron barriers that were calculated at 0.6 eV or less, with 1.5 eV or more for holes, were 0.5 eV too low on average. About a fifth of the library was added after this comparison: most of its magnets, ordered alloys and semimetals, every crystal of over 24 atoms, and those with Pr, Nd or a noble gas. Eleven electron barriers with those metals, seven of them Cr's, were then 0.77 eV off, or 0.43 without Cr on BN, which was 2.2 eV too low. Three more were stopped unfinished.", "properties": {"electron barrier": {"bar": "missed, with an error in a change of substrate of 0.63 eV, against a bar of 0.40 and 1.31 for predicting no change", "least_change_taken_as_resolved": "0.65 eV"}, "hole barrier": {"bar": "missed, with an error in a change of substrate of 0.80 eV, against a bar of 0.40 and 1.71 for predicting no change", "least_change_taken_as_resolved": "0.8 eV"}}, "failed": {"a barrier's change between two metals on one substrate": "an error of 0.44 eV, against a bar of 0.40 and 0.38 for predicting no change", "work of separation": "an error in a change of 1.04 J/m², against a bar of 0.45 and 0.54 for predicting no change"}}, "known_limit": "Against measurements of liquid metals on crystals with a gap, this method's works of separation did worse than predicting no change. They are those of ideal, clean faces, and can be many times the measured ones, above all on diamond, SiC and nitrides. Our DFT code often warns that a k-mesh, which is shifted off Γ, lacks the crystal's symmetry. For 107 bulk crystals with that warning, the HSE06 gaps were within 0.1 eV of VASP's. Its effect on the slabs is untested.", "warnings": ["Spin–orbit coupling may close or invert As₂Te₃'s gap, which these edges don't allow for, so they may be out by a few tenths of an eV.", "Nothing tests how far the two crystals would react in time, or whether this interface could be grown. Other faces, endings or oxygen contents can give very different values."], "caution": "Some of these results are doubtful; see the notes after them.", "substrate": {"formula": "As2Te3", "space_group": "C2/m", "lattice_lengths_A": [14.653, 4.022, 10.022], "face": "(100)", "cells_in_the_ending": 1, "outer_planes_before_relaxing": "Te, AsTe at 1.3 Å, AsTe at 2.6 Å", "on_the_relaxed_bare_face": "each element's outermost atom lies at a depth of 0.0 Å for Te and 1.2 Å for As", "hse06_gap_eV": 0.67, "r2scan_rvv10_gap_without_spin_orbit_coupling_eV": 0.57, "spin_orbit_coupling_included": true, "bare_ionisation_energy_eV": 4.88, "bare_electron_affinity_eV": 4.22}, "film": {"formula": "TaB", "space_group": "Cmcm", "lattice_lengths_A": [3.273, 8.664, 3.15], "face": "(010)", "cells_in_the_ending": 1, "outer_planes_before_relaxing": "Ta, B at 0.7 Å, B at 1.8 Å, Ta at 2.5 Å", "on_the_relaxed_bare_face": "each element's outermost atom lies at a depth of 0.0 Å for Ta and 0.8 Å for B", "note": "The lattice lengths are the unstrained crystal's, and the bare levels the strained film's.", "bare_work_function_eV": 4.54}, "fit": "12 cells of TaB(010) on 3 of As₂Te₃(100), with [100] along [001], in 120.9 Å² and 264 atoms; the film is strained by +2.1% and −4.3% in the plane and +0.8% along its normal", "values": {"electron_barrier_eV": 0.24, "hole_barrier_eV": 0.42, "work_of_separation_J_per_m2": 3.24, "shortest_distance_across_A": 2.31, "interface_dipole_eV": 0.07}, "standard_errors": {}, "definitions": {"electron_barrier_eV": "The substrate's conduction edge less the Fermi level.", "hole_barrier_eV": "The Fermi level less the substrate's valence edge.", "work_of_separation_J_per_m2": "The energy to part the interface into two relaxed slabs, with the film still strained.", "shortest_distance_across_A": "The shortest distance between an atom of the substrate and one of the film.", "interface_dipole_eV": "How far joining raises the film's levels against the substrate's, from where a common vacuum level puts them."}, "search": ["the learned potential PET-MAD, with D3's dispersion, relaxed 32 placings of 2 pairs of endings, and has a work of separation of 3.18 J/m² for this one", "As₂Te₃ ends, before relaxing and in one cell of its face, in Te, AsTe at 1.3 Å, AsTe at 2.6 Å", "TaB ends, before relaxing and in one cell of its face, in Ta, B at 0.7 Å, B at 1.8 Å, Ta at 2.5 Å"], "other_endings": [], "bonding": "shortest distance across 2.31 Å (B–As, the film's atom first); contacts within 1.17 times their covalent radii and 0.7 Å of both atoms' shortest: B–As 1.7 per nm² at 2.31–2.32 Å, Ta–As 9.9 per nm² at 2.59–2.89 Å, Ta–Te 17.4 per nm² at 2.71–3.38 Å", "structure": {"cell_A": [[0.0, 10.022, 0.0], [-12.065, 0.0, 0.0], [0.0, 0.0, 56.0]], "symbols": "Te As Te As Te Te As Te As Te Te As Te As Te Te As Te As Te Te As Te As Te Te As Te As Te Te As Te As Te Te As Te As Te Te As Te As Te Te As Te As Te Te As Te As Te Te As Te As Te Te As Te As Te Te As Te As Te Te As Te As Te Te As Te As Te Te As Te As Te Te As Te As Te Te As Te As Te Te As Te As Te Te As Te As Te Te As Te As Te Te As Te As Te Te As Te As Te Ta B B Ta Ta B B Ta Ta B B Ta Ta B B Ta Ta B B Ta Ta B B Ta Ta B B Ta Ta B B Ta Ta B B Ta Ta B B Ta Ta B B Ta Ta B B Ta Ta B B Ta Ta B B Ta Ta B B Ta Ta B B Ta Ta B B Ta Ta B B Ta Ta B B Ta Ta B B Ta Ta B B Ta Ta B B Ta Ta B B Ta Ta B B Ta Ta B B Ta Ta B B Ta Ta B B Ta Ta B B Ta Ta B B Ta Ta B B Ta Ta B B Ta Ta B B Ta Ta B B Ta Ta B B Ta Ta B B Ta Ta B B Ta", "substrate_atoms": 120, "positions_from_the_learned_potential_A": [[-6.03, 5.13, 7.25], [-8.04, 6.5, 8.45], [-4.03, 1.83, 8.67], [-6.04, 3.48, 9.79], [-6.04, 8.78, 10.1], [-4.02, 5.36, 10.82], [-8.05, 0.61, 11.13], [-6.04, 2.27, 12.25], [-6.03, 7.55, 12.42], [-8.04, 8.96, 13.63], [-4.02, 4.61, 14.62], [-6.03, 6.02, 15.83], [-6.03, 1.3, 16.01], [-4.02, 2.95, 17.12], [-4.02, 8.18, 17.38], [-6.03, 4.8, 18.17], [-6.03, 0.01, 18.44], [-4.02, 1.66, 19.55], [-4.02, 6.96, 19.73], [-6.03, 8.37, 20.93], [-6.03, 4.02, 21.93], [-8.04, 5.43, 23.13], [-4.02, 0.71, 23.31], [-6.03, 2.36, 24.42], [-6.03, 7.59, 24.69], [-4.02, 4.21, 25.48], [-8.04, 9.44, 25.75], [-6.03, 1.07, 26.85], [-6.03, 6.37, 27.03], [-8.04, 7.78, 28.24], [-4.02, 3.43, 29.23], [-6.0, 5.46, 30.98], [-6.05, 0.21, 30.32], [-4.09, 2.02, 31.51], [-4.05, 6.91, 32.12], [-6.02, 3.55, 32.81], [-5.93, 8.78, 32.55], [-4.44, 1.09, 35.3], [-2.24, 4.05, 36.05], [-5.43, 7.37, 35.57], [-2.01, 5.13, 7.25], [-4.02, 6.5, 8.45], [-0.01, 1.83, 8.67], [-2.02, 3.48, 9.79], [-2.02, 8.78, 10.1], [-0.0, 5.36, 10.82], [-4.03, 0.61, 11.13], [-2.02, 2.27, 12.25], [-2.01, 7.55, 12.42], [-4.02, 8.96, 13.63], [-0.0, 4.61, 14.62], [-2.01, 6.02, 15.83], [-2.01, 1.3, 16.01], [-0.0, 2.95, 17.12], [-0.0, 8.18, 17.38], [-2.01, 4.8, 18.17], [-2.01, 0.01, 18.44], [-0.0, 1.66, 19.55], [-0.0, 6.96, 19.73], [-2.01, 8.37, 20.93], [-2.01, 4.02, 21.93], [-4.02, 5.43, 23.13], [-0.0, 0.71, 23.31], [-2.01, 2.36, 24.42], [-2.01, 7.59, 24.69], [-0.0, 4.21, 25.48], [-4.02, 9.44, 25.75], [-2.01, 1.07, 26.85], [-2.01, 6.37, 27.03], [-4.02, 7.78, 28.24], [-0.0, 3.43, 29.23], [-2.08, 4.97, 30.27], [-1.9, 0.2, 30.34], [-0.02, 1.91, 31.39], [-0.02, 6.75, 32.19], [-2.1, 3.83, 32.66], [-1.27, 9.05, 32.62], [-11.49, 0.71, 35.55], [-11.17, 4.17, 36.03], [-1.87, 7.6, 35.57], [-10.06, 5.13, 7.25], [-0.0, 6.5, 8.45], [-8.05, 1.83, 8.67], [-10.06, 3.48, 9.79], [-10.06, 8.78, 10.1], [-8.05, 5.36, 10.82], [-0.01, 0.61, 11.13], [-10.06, 2.27, 12.25], [-10.05, 7.55, 12.42], [-12.06, 8.96, 13.63], [-8.04, 4.61, 14.62], [-10.05, 6.02, 15.83], [-10.05, 1.3, 16.01], [-8.04, 2.95, 17.12], [-8.04, 8.18, 17.38], [-10.05, 4.8, 18.17], [-10.05, 0.01, 18.44], [-8.04, 1.66, 19.55], [-8.04, 6.96, 19.73], [-10.05, 8.37, 20.93], [-10.05, 4.02, 21.93], [-12.06, 5.43, 23.13], [-8.04, 0.71, 23.31], [-10.05, 2.36, 24.42], [-10.05, 7.59, 24.69], [-8.04, 4.21, 25.48], [-12.06, 9.44, 25.75], [-10.05, 1.07, 26.85], [-10.05, 6.37, 27.03], [-12.06, 7.78, 28.24], [-8.04, 3.43, 29.23], [-10.01, 4.94, 30.27], [-10.17, 0.19, 30.33], [-7.99, 2.0, 31.48], [-7.8, 6.93, 32.34], [-9.97, 3.87, 32.67], [-10.82, 9.04, 32.6], [-7.96, 0.6, 35.54], [-7.95, 4.14, 36.03], [-9.69, 7.39, 35.2], [-5.12, 2.42, 48.75], [-6.63, 4.09, 47.96], [-5.12, 4.09, 47.0], [-6.62, 5.76, 46.22], [-5.12, 4.1, 44.4], [-6.63, 5.77, 43.66], [-5.12, 2.42, 42.64], [-6.63, 4.09, 41.88], [-5.12, 2.41, 40.06], [-6.61, 4.07, 39.26], [-5.11, 4.09, 38.31], [-6.59, 5.79, 37.57], [-5.12, 5.77, 48.75], [-6.63, 7.43, 47.96], [-5.12, 7.43, 47.0], [-6.62, 9.1, 46.22], [-5.12, 7.44, 44.4], [-6.63, 9.11, 43.66], [-5.12, 5.77, 42.64], [-6.63, 7.43, 41.89], [-5.11, 5.77, 40.07], [-6.63, 7.44, 39.32], [-5.11, 7.46, 38.44], [-6.62, 9.09, 37.55], [-5.12, 9.11, 48.75], [-6.63, 0.75, 47.96], [-5.12, 0.75, 47.0], [-6.62, 2.42, 46.22], [-5.12, 0.75, 44.4], [-6.63, 2.42, 43.66], [-5.12, 9.11, 42.64], [-6.63, 0.76, 41.9], [-5.11, 9.11, 40.09], [-6.63, 0.74, 39.32], [-5.13, 0.71, 38.39], [-6.58, 2.32, 37.45], [-8.14, 2.42, 48.75], [-9.64, 4.09, 47.96], [-8.14, 4.09, 47.0], [-9.64, 5.76, 46.22], [-8.13, 4.1, 44.4], [-9.64, 5.77, 43.66], [-8.13, 2.42, 42.64], [-9.64, 4.1, 41.88], [-8.13, 2.42, 40.03], [-9.64, 4.08, 39.21], [-8.12, 4.07, 38.3], [-9.62, 5.81, 37.45], [-8.14, 5.77, 48.75], [-9.64, 7.43, 47.96], [-8.14, 7.43, 47.0], [-9.64, 9.1, 46.22], [-8.13, 7.44, 44.4], [-9.64, 9.11, 43.66], [-8.13, 5.77, 42.64], [-9.64, 7.43, 41.89], [-8.14, 5.75, 40.03], [-9.64, 7.45, 39.24], [-8.11, 7.45, 38.34], [-9.66, 9.13, 37.4], [-8.14, 9.11, 48.75], [-9.64, 0.75, 47.96], [-8.14, 0.75, 47.0], [-9.64, 2.42, 46.22], [-8.13, 0.75, 44.4], [-9.64, 2.42, 43.66], [-8.13, 9.11, 42.64], [-9.64, 0.76, 41.9], [-8.14, 9.1, 40.06], [-9.64, 0.75, 39.29], [-8.13, 0.73, 38.4], [-9.62, 2.35, 37.39], [-11.15, 2.42, 48.75], [-0.6, 4.09, 47.96], [-11.15, 4.09, 47.0], [-0.59, 5.76, 46.22], [-11.15, 4.1, 44.4], [-0.59, 5.77, 43.66], [-11.15, 2.42, 42.64], [-0.59, 4.1, 41.88], [-11.14, 2.43, 40.03], [-0.59, 4.1, 39.25], [-11.15, 4.1, 38.3], [-0.63, 5.8, 37.51], [-11.15, 5.77, 48.75], [-0.6, 7.43, 47.96], [-11.15, 7.43, 47.0], [-0.59, 9.1, 46.22], [-11.15, 7.44, 44.4], [-0.59, 9.11, 43.66], [-11.15, 5.77, 42.64], [-0.59, 7.44, 41.89], [-11.14, 5.76, 40.02], [-0.6, 7.44, 39.29], [-11.17, 7.45, 38.32], [-0.6, 9.12, 37.55], [-11.15, 9.11, 48.75], [-0.6, 0.75, 47.96], [-11.15, 0.75, 47.0], [-0.59, 2.42, 46.22], [-11.15, 0.75, 44.4], [-0.59, 2.42, 43.66], [-11.15, 9.11, 42.64], [-0.59, 0.76, 41.89], [-11.14, 9.11, 40.06], [-0.6, 0.76, 39.29], [-11.14, 0.74, 38.4], [-0.59, 2.42, 37.52], [-2.1, 2.42, 48.75], [-3.61, 4.09, 47.96], [-2.1, 4.09, 47.0], [-3.61, 5.76, 46.22], [-2.1, 4.1, 44.4], [-3.61, 5.77, 43.66], [-2.1, 2.42, 42.64], [-3.61, 4.09, 41.89], [-2.1, 2.43, 40.04], [-3.62, 4.11, 39.27], [-2.11, 4.11, 38.34], [-3.63, 5.86, 37.47], [-2.1, 5.77, 48.75], [-3.61, 7.43, 47.96], [-2.1, 7.43, 47.0], [-3.61, 9.1, 46.22], [-2.1, 7.44, 44.4], [-3.61, 9.11, 43.66], [-2.1, 5.77, 42.64], [-3.61, 7.43, 41.91], [-2.11, 5.77, 40.05], [-3.61, 7.45, 39.32], [-2.12, 7.46, 38.41], [-3.66, 9.08, 37.42], [-2.1, 9.11, 48.75], [-3.61, 0.75, 47.96], [-2.1, 0.75, 47.0], [-3.61, 2.42, 46.22], [-2.1, 0.75, 44.4], [-3.61, 2.42, 43.66], [-2.1, 9.11, 42.64], [-3.61, 0.76, 41.9], [-2.11, 9.11, 40.06], [-3.61, 0.73, 39.27], [-2.11, 0.74, 38.32], [-3.62, 2.4, 37.53]], "relaxed_positions_A": [[-6.03, 5.13, 7.25], [-8.04, 6.5, 8.45], [-4.03, 1.83, 8.67], [-6.04, 3.48, 9.79], [-6.04, 8.78, 10.1], [-4.02, 5.36, 10.82], [-8.05, 0.61, 11.13], [-6.04, 2.27, 12.25], [-6.03, 7.55, 12.42], [-8.04, 8.96, 13.63], [-4.02, 4.61, 14.62], [-6.03, 6.02, 15.83], [-6.03, 1.3, 16.01], [-4.02, 2.95, 17.12], [-4.02, 8.18, 17.38], [-6.03, 4.8, 18.17], [-6.03, 0.01, 18.44], [-4.02, 1.66, 19.55], [-4.02, 6.96, 19.73], [-6.03, 8.37, 20.93], [-6.03, 4.02, 21.93], [-8.04, 5.43, 23.13], [-4.02, 0.71, 23.31], [-6.03, 2.36, 24.42], [-6.03, 7.59, 24.69], [-4.02, 4.21, 25.48], [-8.04, 9.44, 25.75], [-6.03, 1.07, 26.85], [-6.03, 6.37, 27.03], [-8.04, 7.78, 28.24], [-4.02, 3.43, 29.23], [-6.0, 5.51, 30.96], [-6.05, 0.27, 30.36], [-4.03, 2.1, 31.58], [-4.1, 7.05, 32.05], [-6.01, 3.62, 32.8], [-5.98, 8.83, 32.62], [-4.34, 1.19, 35.22], [-2.28, 3.99, 35.99], [-5.42, 7.38, 35.59], [-2.01, 5.13, 7.25], [-4.02, 6.5, 8.45], [-0.01, 1.83, 8.67], [-2.02, 3.48, 9.79], [-2.02, 8.78, 10.1], [-0.0, 5.36, 10.82], [-4.03, 0.61, 11.13], [-2.02, 2.27, 12.25], [-2.01, 7.55, 12.42], [-4.02, 8.96, 13.63], [0.0, 4.61, 14.62], [-2.01, 6.02, 15.83], [-2.01, 1.3, 16.01], [0.0, 2.95, 17.12], [0.0, 8.18, 17.38], [-2.01, 4.8, 18.17], [-2.01, 0.01, 18.44], [0.0, 1.66, 19.55], [0.0, 6.96, 19.73], [-2.01, 8.37, 20.93], [-2.01, 4.02, 21.93], [-4.02, 5.43, 23.13], [0.0, 0.71, 23.31], [-2.01, 2.36, 24.42], [-2.01, 7.59, 24.69], [0.0, 4.21, 25.48], [-4.02, 9.44, 25.75], [-2.01, 1.07, 26.85], [-2.01, 6.37, 27.03], [-4.02, 7.78, 28.24], [0.0, 3.43, 29.23], [-2.07, 4.95, 30.12], [-1.9, 0.26, 30.36], [-0.01, 1.99, 31.45], [-0.06, 6.81, 32.12], [-2.09, 3.91, 32.63], [-1.28, 9.08, 32.63], [-11.52, 0.71, 35.55], [-11.19, 4.21, 36.03], [-1.83, 7.62, 35.55], [-10.06, 5.13, 7.25], [-0.0, 6.5, 8.45], [-8.05, 1.83, 8.67], [-10.06, 3.48, 9.79], [-10.06, 8.78, 10.1], [-8.05, 5.36, 10.82], [-0.01, 0.61, 11.13], [-10.06, 2.27, 12.25], [-10.05, 7.55, 12.42], [-12.06, 8.96, 13.63], [-8.04, 4.61, 14.62], [-10.05, 6.02, 15.83], [-10.05, 1.3, 16.01], [-8.04, 2.95, 17.12], [-8.04, 8.18, 17.38], [-10.05, 4.8, 18.17], [-10.05, 0.01, 18.44], [-8.04, 1.66, 19.55], [-8.04, 6.96, 19.73], [-10.05, 8.37, 20.93], [-10.05, 4.02, 21.93], [-12.06, 5.43, 23.13], [-8.04, 0.71, 23.31], [-10.05, 2.36, 24.42], [-10.05, 7.59, 24.69], [-8.04, 4.21, 25.48], [-12.06, 9.44, 25.75], [-10.05, 1.07, 26.85], [-10.05, 6.37, 27.03], [-12.06, 7.78, 28.24], [-8.04, 3.43, 29.23], [-10.0, 4.93, 30.24], [-10.18, 0.25, 30.37], [-7.96, 2.02, 31.47], [-7.81, 6.94, 32.36], [-10.02, 3.91, 32.65], [-10.81, 9.01, 32.63], [-7.87, 0.54, 35.51], [-7.91, 4.2, 36.01], [-9.73, 7.43, 35.19], [-5.14, 2.43, 48.78], [-6.64, 4.1, 47.99], [-5.13, 4.1, 47.04], [-6.64, 5.77, 46.26], [-5.13, 4.1, 44.43], [-6.64, 5.77, 43.69], [-5.13, 2.43, 42.67], [-6.64, 4.1, 41.91], [-5.13, 2.42, 40.07], [-6.63, 4.08, 39.28], [-5.12, 4.09, 38.33], [-6.59, 5.78, 37.57], [-5.14, 5.77, 48.78], [-6.64, 7.44, 47.99], [-5.13, 7.44, 47.04], [-6.64, 9.11, 46.26], [-5.13, 7.44, 44.43], [-6.64, 9.11, 43.69], [-5.13, 5.77, 42.67], [-6.64, 7.43, 41.92], [-5.12, 5.76, 40.09], [-6.63, 7.44, 39.35], [-5.11, 7.47, 38.46], [-6.63, 9.08, 37.57], [-5.14, 9.11, 48.78], [-6.64, 0.76, 47.99], [-5.13, 0.76, 47.04], [-6.64, 2.43, 46.26], [-5.13, 0.76, 44.43], [-6.64, 2.43, 43.69], [-5.13, 9.11, 42.67], [-6.65, 0.76, 41.92], [-5.13, 9.12, 40.11], [-6.64, 0.75, 39.33], [-5.15, 0.7, 38.38], [-6.61, 2.33, 37.45], [-8.15, 2.43, 48.78], [-9.66, 4.1, 47.99], [-8.15, 4.1, 47.04], [-9.66, 5.77, 46.26], [-8.15, 4.1, 44.43], [-9.66, 5.77, 43.69], [-8.15, 2.43, 42.67], [-9.66, 4.1, 41.92], [-8.15, 2.43, 40.07], [-9.65, 4.09, 39.24], [-8.12, 4.07, 38.32], [-9.63, 5.83, 37.44], [-8.15, 5.77, 48.78], [-9.66, 7.44, 47.99], [-8.15, 7.44, 47.04], [-9.66, 9.11, 46.26], [-8.15, 7.44, 44.43], [-9.66, 9.11, 43.69], [-8.15, 5.77, 42.67], [-9.66, 7.43, 41.92], [-8.15, 5.76, 40.05], [-9.65, 7.46, 39.24], [-8.12, 7.45, 38.35], [-9.67, 9.15, 37.41], [-8.15, 9.11, 48.78], [-9.66, 0.76, 47.99], [-8.15, 0.76, 47.04], [-9.66, 2.43, 46.26], [-8.15, 0.76, 44.43], [-9.66, 2.43, 43.69], [-8.15, 9.11, 42.67], [-9.66, 0.76, 41.93], [-8.16, 9.1, 40.08], [-9.65, 0.76, 39.33], [-8.15, 0.74, 38.42], [-9.63, 2.35, 37.42], [-11.17, 2.43, 48.78], [-0.61, 4.1, 47.99], [-11.17, 4.1, 47.04], [-0.61, 5.77, 46.26], [-11.16, 4.1, 44.43], [-0.61, 5.77, 43.69], [-11.16, 2.43, 42.67], [-0.6, 4.1, 41.92], [-11.15, 2.45, 40.07], [-0.61, 4.11, 39.3], [-11.16, 4.11, 38.33], [-0.66, 5.79, 37.53], [-11.17, 5.77, 48.78], [-0.61, 7.44, 47.99], [-11.17, 7.44, 47.04], [-0.61, 9.11, 46.26], [-11.16, 7.44, 44.43], [-0.61, 9.11, 43.69], [-11.16, 5.77, 42.67], [-0.61, 7.44, 41.92], [-11.16, 5.77, 40.04], [-0.62, 7.44, 39.32], [-11.19, 7.46, 38.33], [-0.62, 9.12, 37.56], [-11.17, 9.11, 48.78], [-0.61, 0.76, 47.99], [-11.17, 0.76, 47.04], [-0.61, 2.43, 46.26], [-11.16, 0.76, 44.43], [-0.61, 2.43, 43.69], [-11.16, 9.11, 42.67], [-0.6, 0.76, 41.91], [-11.16, 9.1, 40.08], [-0.61, 0.77, 39.31], [-11.15, 0.75, 38.42], [-0.6, 2.44, 37.52], [-2.12, 2.43, 48.78], [-3.63, 4.1, 47.99], [-2.12, 4.1, 47.04], [-3.62, 5.77, 46.26], [-2.12, 4.1, 44.43], [-3.62, 5.77, 43.69], [-2.12, 2.43, 42.67], [-3.62, 4.1, 41.92], [-2.11, 2.43, 40.07], [-3.63, 4.11, 39.3], [-2.12, 4.12, 38.37], [-3.62, 5.85, 37.47], [-2.12, 5.77, 48.78], [-3.63, 7.44, 47.99], [-2.12, 7.44, 47.04], [-3.62, 9.11, 46.26], [-2.12, 7.44, 44.43], [-3.62, 9.11, 43.69], [-2.12, 5.77, 42.67], [-3.62, 7.44, 41.94], [-2.12, 5.76, 40.1], [-3.62, 7.45, 39.37], [-2.15, 7.46, 38.43], [-3.67, 9.08, 37.42], [-2.12, 9.11, 48.78], [-3.63, 0.76, 47.99], [-2.12, 0.76, 47.04], [-3.62, 2.43, 46.26], [-2.12, 0.76, 44.43], [-3.62, 2.43, 43.69], [-2.12, 9.11, 42.67], [-3.62, 0.77, 41.93], [-2.13, 9.13, 40.08], [-3.63, 0.74, 39.28], [-2.12, 0.75, 38.33], [-3.64, 2.41, 37.54]], "largest_force_eV_per_A": 0.064}, "notes_on_the_results": {"warnings": ["The joined cell has rearranged, moving an atom of As in As₂Te₃ by 3.0 Å, and another search could end elsewhere.", "The crystals have begun to react or mix, and the values include that. These atoms have lost at least half of their shortest bonds to their own crystal, and are bonded to the other: 5 Te of As₂Te₃ (from As to Ta), 1 As of As₂Te₃ (from Te to Ta) and 2 As of As₂Te₃ (from Te to B)."]}, "run_times": ["structure search with the learned potential PET-MAD and D3 (264 atoms): 709 s on 16 vCPUs (AMD EPYC).", "r²SCAN+rVV10 potentials and edges of a bulk crystal in our DFT code (10 atoms): 6 s on 16 vCPUs (AMD EPYC).", "HSE06 band edges of a bulk crystal in our DFT code (10 atoms): 19 s on 16 vCPUs (AMD EPYC).", "r²SCAN+rVV10 relaxation of a slab in our DFT code, 3 runs (120 to 264 atoms): 279 to 2,574 s each on 16 vCPUs (AMD EPYC, Intel Xeon).", "r²SCAN+rVV10 single point of a slab in our DFT code (264 atoms): 668 s on 60 vCPUs (AMD EPYC).", "r²SCAN+rVV10 single point of a slab in our DFT code, 2 runs (120 to 144 atoms): 246 to 355 s each on 16 vCPUs (Intel Xeon)."]}